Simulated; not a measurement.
{"series": "Adsorption of the hydrides of C, N, O and F on GaN(0001), with H on three in four of the top Ga atoms", "what_changes": "the element", "about": "These values are gathered from the members' own records, and the series may have further members that aren't given here. A pair of members is compared in the methods that have both. The methods disagree on it if two put it in opposite orders, each by more than any stated margin, and it's otherwise too close to tell if one is within that margin. Signs are counted likewise. A percentage is null where the mean size is within the margin. Agreement between methods doesn't show that they're right.", "quantities": [{"quantity": "adsorption energy, in eV", "methods_and_checks": ["Plane-wave PAW DFT, with one adsorbate in a periodic slab's cell. A learned potential proposed the poses, r²SCAN+rVV10 relaxed the best, and the other functionals took its lowest structure, which they relaxed again on metals and left as it was elsewhere, so another form may be lower in them. Each value is for the lowest structure found in which the adsorbate stays whole, counted from the clean slab and the free adsorbate, and is negative for binding. A member that reacted in every start, or in effect in its lowest structure, is missing. Reactions weren't searched for and no barrier was calculated, so a member with no remark on a lower product may be only metastable too. Members can also differ in their cell, as each one's coverage shows, and unlike surfaces in their slab's thickness and in how fully they're ended."], "members": [{"member": "CH4", "note": "1.0 per nm²; no bond to the surface; its class is unchecked against measurements", "r²SCAN+rVV10": -0.36, "rev-vdW-DF2": -0.25, "RPBE-D3": -0.26, "HSE06-D3": -0.38, "ωB97M-V": -0.41}, {"member": "NH3", "note": "1.0 per nm²; N bonded to the surface's Ga at 2.04 Å; its class is unchecked against measurements", "r²SCAN+rVV10": -2.01, "rev-vdW-DF2": -1.78, "RPBE-D3": -1.73, "HSE06-D3": -2.01, "ωB97M-V": -2.02}, {"member": "H2O", "note": "1.0 per nm²; O bonded to the surface's Ga at 2.04 Å; its class is unchecked against measurements", "r²SCAN+rVV10": -1.41, "rev-vdW-DF2": -1.18, "RPBE-D3": -1.09, "HSE06-D3": -1.34, "ωB97M-V": -1.4}, {"member": "HF", "note": "1.0 per nm²; F bonded to the surface's Ga at 2.09 Å; its class is unchecked against measurements", "r²SCAN+rVV10": -0.88, "rev-vdW-DF2": -0.69, "RPBE-D3": -0.58, "HSE06-D3": -0.75, "ωB97M-V": -0.77}], "agreement": {"margin": 0.05, "all methods": {"on_each_member's_sign": {"agree": 4, "disagree": 0}, "on_each_pair's_order": {"agree": 6, "disagree": 0}}, "rev-vdW-DF2 against r²SCAN+rVV10": {"on_each_member's_sign": {"agree": 4, "disagree": 0}, "on_each_pair's_order": {"agree": 6, "disagree": 0}, "mean_difference": 0.19, "mean_absolute_difference_as_percent_of_the_mean_size": 16.3, "mean_absolute_difference_in_changes_between_members_as_percent_of_their_mean_size": 7.3}, "RPBE-D3 against r²SCAN+rVV10": {"on_each_member's_sign": {"agree": 4, "disagree": 0}, "on_each_pair's_order": {"agree": 6, "disagree": 0}, "mean_difference": 0.25, "mean_absolute_difference_as_percent_of_the_mean_size": 21.5, "mean_absolute_difference_in_changes_between_members_as_percent_of_their_mean_size": 12.4}, "HSE06-D3 against r²SCAN+rVV10": {"on_each_member's_sign": {"agree": 4, "disagree": 0}, "on_each_pair's_order": {"agree": 6, "disagree": 0}, "mean_difference": 0.045, "mean_absolute_difference_as_percent_of_the_mean_size": 4.7, "mean_absolute_difference_in_changes_between_members_as_percent_of_their_mean_size": 9.5}, "ωB97M-V against r²SCAN+rVV10": {"on_each_member's_sign": {"agree": 4, "disagree": 0}, "on_each_pair's_order": {"agree": 6, "disagree": 0}, "mean_difference": 0.015, "mean_absolute_difference_as_percent_of_the_mean_size": 3.9, "mean_absolute_difference_in_changes_between_members_as_percent_of_their_mean_size": 9.1}}}]}